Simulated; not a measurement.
{"material": "Pm-3m BaMoO₃(111) on P3₁21 AlAsO₄(0001)", "family": "metals on semiconductors and insulators", "design": {"substrate": "AlAsO4", "film": "BaMoO3", "fit": 1}, "method": "One abrupt interface between two stoichiometric slabs in vacuum, at 0 K, with the film strained to the substrate. Indices are on the axes of each space group's standard setting. Each crystal was relaxed beforehand in r²SCAN+rVV10 in VASP. The learned potential PET-MAD ranked its faces and endings, and with D3 chose the arrangement, and but for magnetic metals and some other magnets set the film's thinning and inner displacements and each slab's far face, which DFT holds as they are. r²SCAN+rVV10 in our DFT code (PAW, 480 eV, dipole correction) relaxed up to 6 Å on each side of the interface, and the same atoms of each slab alone, for up to three pairs of endings. The values are those of the pair with the highest work of separation less the cost of its two cuts, which is the potential's less what the bare slabs gain in DFT. Band edges are those of the unstrained bulk crystals in HSE06, plus any spin–orbit shift from r²SCAN in VASP, lined up by the atoms' potentials in each slab's middle, and followed to the interface along any field there.", "check_against_measurements": {"summary": "The barriers were compared with published measurements on 249 pairs, whatever face was measured and with a pair's two barriers related by its measured gap, and were 0.45 eV off for electrons and 0.53 for holes (root mean square), with the largest misses on wide gaps. Their differences between two substrates under one metal beat predicting none, though for electrons only narrowly without the gaps of over 5 eV, but those between two metals on one substrate didn't: they were 0.44 eV off against 0.38, though 70% of those measured at 0.2 eV or more had the right sign. The works were compared with those of 62 pairs, mostly from liquid drops on ceramics or glass and then raised by 28% (the median by which the solid metals' calculated surface energies exceed their liquids' measured surface tensions), and were 0.76 J/m² too high on average, most of all on nitrides, SiC and diamond, and their differences were worse than predicting none (1.04 against 0.54 J/m²). The dipole is unchecked. Where two metals' barriers were calculated to differ by 0.65 eV or more, the measured difference was typically a third of that, so a ranking of metals is the calculation's, and may not hold in real contacts. The 25 electron barriers that were calculated at 0.6 eV or less, with 1.5 eV or more for holes, were 0.5 eV too low on average. About a fifth of the library was added after this comparison: most of its magnets, ordered alloys and semimetals, every crystal of over 24 atoms, and those with Pr, Nd or a noble gas. Eleven electron barriers with those metals, seven of them Cr's, were then 0.77 eV off, or 0.43 without Cr on BN, which was 2.2 eV too low. Three more were stopped unfinished.", "properties": {"electron barrier": {"bar": "missed, with an error in a change of substrate of 0.63 eV, against a bar of 0.40 and 1.31 for predicting no change", "least_change_taken_as_resolved": "0.65 eV"}, "hole barrier": {"bar": "missed, with an error in a change of substrate of 0.80 eV, against a bar of 0.40 and 1.71 for predicting no change", "least_change_taken_as_resolved": "0.8 eV"}}, "failed": {"a barrier's change between two metals on one substrate": "an error of 0.44 eV, against a bar of 0.40 and 0.38 for predicting no change", "work of separation": "an error in a change of 1.04 J/m², against a bar of 0.45 and 0.54 for predicting no change"}}, "known_limit": "Against measurements of liquid metals on crystals with a gap, this method's works of separation did worse than predicting no change. They are those of ideal, clean faces, and can be many times the measured ones, above all on diamond, SiC and nitrides.", "warnings": ["Nothing tests how far the two crystals would react in time, or whether this interface could be grown. Other faces, endings or oxygen contents can give very different values."], "caution": "Some of these results are doubtful; see the notes after them.", "substrate": {"formula": "AlAsO4", "space_group": "P3_121", "lattice_lengths_A": [4.959, 4.959, 11.207], "face": "(0001)", "cells_in_the_ending": 4, "outer_planes_before_relaxing": "Al₂, O₄ at 0.6 Å, O₄ at 1.4 Å, As₄ at 1.9 Å", "on_the_relaxed_bare_face": "each element's outermost atom lies at a depth of 0.0 Å for O, 0.7 Å for Al and 1.3 Å for As", "hse06_gap_eV": 6.23, "r2scan_rvv10_gap_without_spin_orbit_coupling_eV": 4.91, "spin_orbit_coupling_included": true, "bare_ionisation_energy_eV": 9.86, "bare_electron_affinity_eV": 3.63}, "film": {"formula": "BaMoO3", "space_group": "Pm-3m", "lattice_lengths_A": [4.03, 4.03, 4.03], "face": "(111)", "cells_in_the_ending": 1, "outer_planes_before_relaxing": "Mo, BaO₃ at 1.2 Å, Mo at 2.3 Å", "on_the_relaxed_bare_face": "each element's outermost atom lies at a depth of 0.0 Å for Mo, 0.6 Å for O and 0.9 Å for Ba", "note": "The lattice lengths are the unstrained crystal's, and the bare levels the strained film's.", "bare_work_function_eV": 3.97}, "fit": "3 cells of BaMoO₃(111) on 4 of AlAsO₄(0001), with [11-2] along [11-20], in 85.2 Å² and 195 atoms; the film is strained by +0.5% and +0.5% in the plane and −0.2% along its normal", "values": {"electron_barrier_eV": 0.6, "hole_barrier_eV": 5.63, "work_of_separation_J_per_m2": 2.45, "shortest_distance_across_A": 2.15, "interface_dipole_eV": -0.26}, "standard_errors": {}, "definitions": {"electron_barrier_eV": "The substrate's conduction edge less the Fermi level.", "hole_barrier_eV": "The Fermi level less the substrate's valence edge.", "work_of_separation_J_per_m2": "The energy to part the interface into two relaxed slabs, with the film still strained.", "shortest_distance_across_A": "The shortest distance between an atom of the substrate and one of the film.", "interface_dipole_eV": "How far joining raises the film's levels against the substrate's, from where a common vacuum level puts them."}, "search": ["the learned potential PET-MAD, with D3's dispersion, relaxed 32 placings of 2 pairs of endings, and has a work of separation of 2.58 J/m² for this one", "AlAsO₄(0001) is made neutral by a partly filled outer plane, and ends, before relaxing and in 4 cells of its face, in Al₂, O₄ at 0.6 Å, O₄ at 1.4 Å, As₄ at 1.9 Å", "BaMoO₃ ends, before relaxing and in one cell of its face, in Mo, BaO₃ at 1.2 Å, Mo at 2.3 Å"], "other_endings": ["in the same DFT with BaMoO₃ ending in BaO₃, Mo at 1.2 Å, BaO₃ at 2.3 Å, which ranks 1.35 J/m² behind: electron barrier 1.00 eV, hole barrier 5.23 eV, dipole −2.44 eV and work of separation 1.11 J/m², with a bare work function of 2.19 eV for BaMoO₃ and O–Al nearest across (its joined cell's furthest atom, of Al, moved 1.40 Å; less sure, for a rearranged joined cell and a rearranged bare slab)"], "bonding": "shortest distance across 2.15 Å (Mo–O, the film's atom first); contacts within 1.17 times their covalent radii and 0.7 Å of both atoms' shortest: Mo–O 7.0 per nm² at 2.15–2.42 Å, Mo–Al 2.3 per nm² at 2.63–2.66 Å, Ba–O 5.9 per nm² at 2.70–2.87 Å, Mo–As 1.2 per nm² at 2.82 Å, Ba–Al 1.2 per nm² at 3.25 Å", "structure": {"cell_A": [[9.917, 0.0, 0.0], [-4.959, 8.588, 0.0], [0.0, 0.0, 43.2]], "symbols": "Al Al O O O O O O O O As As As As O O O O O O O O Al Al Al Al O O O O O O O O As As As As O O O O O O O O Al Al Al Al O O O O O O O O As As As As O O O O O O O O Al Al Al Al O O O O O O O O As As As As O O O O O O O O Al Al Al Al O O O O O O O O As As As As O O O O O O O O Al Al Ba O O O Mo Ba O O O Mo Ba O O O Mo Ba O O O Mo Ba O O O Mo Ba O O O Mo Ba O O O Mo Ba O O O Mo Ba O O O Mo Ba O O O Mo Ba O O O Mo Ba O O O Mo Ba O O O Mo Ba O O O Mo Ba O O O Mo", "substrate_atoms": 120, "positions_from_the_learned_potential_A": [[-2.66, 5.19, 7.73], [4.26, 1.01, 7.43], [3.49, 8.47, 6.95], [5.78, 4.18, 7.39], [-2.06, 8.52, 7.23], [1.29, 5.02, 7.23], [5.68, 0.03, 7.67], [3.87, 2.51, 8.31], [-3.51, 6.68, 8.44], [-1.45, 3.9, 7.35], [7.44, 0.26, 8.13], [4.73, 3.93, 8.72], [-2.83, 8.2, 8.75], [0.02, 4.57, 8.1], [7.31, 1.68, 9.0], [3.72, 5.2, 9.09], [1.16, 0.91, 9.14], [-1.17, 5.63, 8.92], [2.94, 7.86, 9.52], [5.76, 3.74, 10.0], [-1.62, 8.15, 9.89], [0.61, 3.69, 9.46], [3.78, 6.56, 10.29], [6.5, 2.18, 10.43], [-1.05, 6.54, 10.42], [1.28, 2.34, 10.3], [7.91, 2.77, 11.18], [5.45, 6.8, 10.95], [2.93, 2.51, 10.96], [0.55, 6.84, 10.97], [2.93, 5.98, 11.73], [5.39, 1.58, 11.69], [-2.03, 6.0, 11.77], [0.44, 1.69, 11.7], [-1.11, 1.93, 12.29], [-3.59, 6.22, 12.29], [3.84, 1.93, 12.29], [1.37, 6.22, 12.29], [8.2, 0.44, 12.78], [5.72, 4.74, 12.78], [3.24, 0.44, 12.78], [0.76, 4.74, 12.78], [1.24, 7.27, 13.6], [3.72, 2.98, 13.6], [-3.72, 7.27, 13.6], [-1.24, 2.98, 13.6], [2.24, 8.59, 14.16], [4.72, 4.29, 14.16], [-2.72, 8.59, 14.16], [-0.24, 4.29, 14.16], [6.2, 1.32, 14.71], [3.72, 5.61, 14.71], [1.24, 1.32, 14.71], [-1.24, 5.61, 14.71], [3.24, 8.15, 15.53], [5.72, 3.85, 15.53], [-1.72, 8.15, 15.53], [0.76, 3.85, 15.53], [3.84, 6.66, 16.02], [6.32, 2.37, 16.02], [-1.11, 6.66, 16.02], [1.37, 2.37, 16.02], [7.92, 2.58, 16.52], [5.44, 6.88, 16.52], [2.96, 2.58, 16.52], [0.48, 6.88, 16.52], [3.0, 6.02, 17.34], [5.48, 1.73, 17.34], [-1.96, 6.02, 17.34], [0.52, 1.73, 17.34], [-1.12, 1.94, 17.89], [-3.6, 6.23, 17.89], [3.84, 1.94, 17.89], [1.36, 6.23, 17.89], [8.16, 0.41, 18.45], [5.68, 4.71, 18.45], [3.2, 0.41, 18.45], [0.72, 4.71, 18.45], [1.24, 7.32, 19.27], [3.72, 3.02, 19.27], [-3.72, 7.32, 19.27], [-1.24, 3.02, 19.27], [7.16, 0.01, 19.71], [4.75, 4.27, 19.77], [-2.74, 8.59, 19.72], [-0.31, 4.34, 19.7], [6.13, 1.23, 20.2], [3.9, 5.59, 20.4], [1.23, 1.29, 20.15], [-1.31, 5.59, 20.18], [3.16, 8.27, 21.06], [5.71, 3.79, 21.09], [-1.86, 8.17, 21.11], [0.54, 3.92, 21.12], [4.02, 6.86, 21.61], [6.23, 2.22, 21.61], [-1.22, 6.61, 21.59], [1.31, 2.41, 21.46], [7.84, 2.35, 22.31], [5.55, 7.37, 22.32], [2.9, 2.72, 22.11], [0.43, 6.95, 22.08], [3.0, 6.3, 23.0], [5.29, 1.61, 22.99], [-2.03, 5.73, 22.97], [0.45, 1.48, 22.79], [8.83, 1.83, 23.55], [6.05, 5.64, 23.57], [3.69, 1.94, 23.37], [1.39, 6.49, 23.38], [8.48, 0.49, 24.5], [6.8, 4.45, 24.83], [2.89, 0.5, 23.76], [0.75, 5.06, 24.08], [1.1, 7.49, 24.73], [3.75, 3.02, 24.67], [-3.66, 7.03, 24.71], [-0.77, 3.13, 24.55], [-3.75, 8.5, 23.58], [-1.3, 4.81, 24.38], [0.34, 5.98, 36.25], [2.86, 1.62, 36.11], [2.86, 4.61, 36.11], [0.26, 3.12, 36.1], [3.64, 5.98, 35.24], [1.99, 3.12, 34.0], [-0.47, 7.39, 33.9], [-0.47, 4.56, 33.9], [1.98, 5.98, 33.9], [0.34, 5.98, 32.74], [3.65, 5.98, 31.62], [1.17, 4.55, 31.62], [1.17, 7.41, 31.62], [3.65, 3.11, 31.62], [1.99, 3.12, 30.45], [0.34, 5.98, 29.35], [2.82, 1.73, 29.28], [2.82, 4.53, 29.28], [0.36, 3.1, 29.3], [3.62, 5.92, 28.06], [1.99, 3.15, 26.76], [-0.57, 7.45, 26.99], [-0.49, 4.56, 27.1], [1.97, 5.82, 26.92], [0.23, 6.1, 26.02], [0.34, 0.25, 36.25], [-2.1, 4.48, 36.11], [-2.1, 7.48, 36.11], [5.22, 5.98, 36.1], [3.64, 0.25, 35.24], [-2.97, 5.98, 34.0], [-0.47, 1.66, 33.9], [4.49, 7.43, 33.9], [1.98, 0.25, 33.9], [0.34, 0.25, 32.74], [3.65, 0.25, 31.62], [-3.79, 7.41, 31.62], [1.17, 1.69, 31.62], [-1.31, 5.98, 31.62], [-2.97, 5.99, 30.48], [0.33, 0.24, 29.34], [-2.14, 4.54, 29.33], [-2.14, 7.45, 29.3], [5.29, 5.99, 29.29], [3.64, 0.34, 28.09], [-2.97, 6.0, 27.1], [-0.42, 1.67, 26.98], [4.37, 7.3, 26.87], [1.98, 0.28, 26.96], [0.32, 0.18, 26.06], [5.3, 3.12, 36.25], [2.86, 7.34, 36.11], [7.82, 1.75, 36.11], [5.22, 0.25, 36.1], [-1.31, 3.12, 35.24], [6.95, 0.25, 34.0], [4.48, 4.53, 33.9], [4.49, 1.7, 33.9], [6.94, 3.12, 33.9], [5.3, 3.12, 32.74], [-1.31, 3.12, 31.62], [6.13, 1.68, 31.62], [6.13, 4.55, 31.62], [8.6, 0.25, 31.62], [6.95, 0.25, 30.45], [5.31, 3.11, 29.35], [2.79, 7.39, 29.23], [7.8, 1.65, 29.3], [5.31, 0.27, 29.27], [-1.28, 3.11, 28.11], [6.96, 0.21, 26.88], [4.51, 4.53, 26.98], [4.53, 1.73, 26.98], [7.01, 3.06, 27.06], [5.41, 3.18, 26.01]], "relaxed_positions_A": [[-2.66, 5.19, 7.73], [4.26, 1.01, 7.43], [3.49, 8.47, 6.95], [5.78, 4.18, 7.39], [-2.06, 8.52, 7.23], [1.29, 5.02, 7.23], [5.68, 0.03, 7.67], [3.87, 2.51, 8.31], [-3.51, 6.68, 8.44], [-1.45, 3.9, 7.35], [7.44, 0.26, 8.13], [4.73, 3.93, 8.72], [-2.83, 8.2, 8.75], [0.02, 4.57, 8.1], [7.31, 1.68, 9.0], [3.72, 5.2, 9.09], [1.16, 0.91, 9.14], [-1.17, 5.63, 8.92], [2.94, 7.86, 9.52], [5.76, 3.74, 10.0], [-1.62, 8.15, 9.89], [0.61, 3.69, 9.46], [3.78, 6.56, 10.29], [6.5, 2.18, 10.43], [-1.05, 6.54, 10.42], [1.28, 2.34, 10.3], [7.91, 2.77, 11.18], [5.45, 6.8, 10.95], [2.93, 2.51, 10.96], [0.55, 6.84, 10.97], [2.93, 5.98, 11.73], [5.39, 1.58, 11.69], [-2.03, 6.0, 11.77], [0.44, 1.69, 11.7], [-1.11, 1.93, 12.29], [-3.59, 6.22, 12.29], [3.84, 1.93, 12.29], [1.37, 6.22, 12.29], [8.2, 0.44, 12.78], [5.72, 4.74, 12.78], [3.24, 0.44, 12.78], [0.76, 4.74, 12.78], [1.24, 7.27, 13.6], [3.72, 2.98, 13.6], [-3.72, 7.27, 13.6], [-1.24, 2.98, 13.6], [2.24, 8.59, 14.16], [4.72, 4.29, 14.16], [-2.72, 8.59, 14.16], [-0.24, 4.29, 14.16], [6.2, 1.32, 14.71], [3.72, 5.61, 14.71], [1.24, 1.32, 14.71], [-1.24, 5.61, 14.71], [3.24, 8.15, 15.53], [5.72, 3.85, 15.53], [-1.72, 8.15, 15.53], [0.76, 3.85, 15.53], [3.84, 6.66, 16.02], [6.32, 2.37, 16.02], [-1.11, 6.66, 16.02], [1.37, 2.37, 16.02], [7.92, 2.58, 16.52], [5.44, 6.88, 16.52], [2.96, 2.58, 16.52], [0.48, 6.88, 16.52], [3.0, 6.02, 17.34], [5.48, 1.73, 17.34], [-1.96, 6.02, 17.34], [0.52, 1.73, 17.34], [-1.12, 1.94, 17.89], [-3.6, 6.23, 17.89], [3.84, 1.94, 17.89], [1.36, 6.23, 17.89], [8.16, 0.41, 18.45], [5.68, 4.71, 18.45], [3.2, 0.41, 18.45], [0.72, 4.71, 18.45], [1.24, 7.32, 19.27], [3.72, 3.02, 19.27], [-3.72, 7.32, 19.27], [-1.24, 3.02, 19.27], [7.16, 0.02, 19.72], [4.74, 4.28, 19.78], [-2.69, 8.55, 19.76], [-0.29, 4.32, 19.73], [6.13, 1.25, 20.18], [3.91, 5.61, 20.38], [1.3, 1.25, 20.19], [-1.29, 5.57, 20.21], [3.17, 8.28, 21.03], [5.73, 3.79, 21.06], [-1.73, 8.1, 21.06], [0.61, 3.87, 21.08], [4.04, 6.89, 21.62], [6.25, 2.22, 21.63], [-1.21, 6.53, 21.69], [1.34, 2.38, 21.5], [7.86, 2.3, 22.27], [5.57, 7.44, 22.26], [2.94, 2.68, 22.11], [0.43, 6.57, 22.27], [3.07, 6.39, 23.01], [5.3, 1.59, 22.96], [-2.21, 5.69, 22.93], [0.45, 1.51, 22.81], [8.83, 1.89, 23.57], [5.91, 5.65, 23.56], [3.7, 1.88, 23.38], [1.5, 6.37, 23.58], [8.45, 0.6, 24.55], [6.62, 4.44, 24.8], [2.91, 0.42, 23.65], [1.31, 4.96, 24.5], [1.08, 7.52, 24.76], [3.73, 2.91, 24.7], [-3.8, 7.02, 24.7], [-0.77, 3.29, 24.39], [-3.77, 8.5, 23.6], [-1.53, 4.89, 24.48], [0.35, 5.97, 36.29], [2.87, 1.61, 36.15], [2.87, 4.61, 36.15], [0.27, 3.11, 36.14], [3.65, 5.97, 35.28], [2.0, 3.11, 34.05], [-0.46, 7.38, 33.94], [-0.46, 4.56, 33.94], [1.99, 5.97, 33.94], [0.35, 5.97, 32.78], [3.66, 5.97, 31.66], [1.18, 4.54, 31.66], [1.18, 7.41, 31.66], [3.65, 3.11, 31.66], [2.0, 3.1, 30.51], [0.35, 5.99, 29.39], [2.82, 1.72, 29.32], [2.83, 4.52, 29.34], [0.37, 3.1, 29.34], [3.62, 5.92, 28.13], [2.0, 3.2, 26.78], [-0.58, 7.42, 27.06], [-0.47, 4.56, 27.12], [1.96, 5.97, 27.11], [0.22, 6.03, 26.07], [0.35, 0.25, 36.29], [-2.09, 4.47, 36.15], [-2.09, 7.47, 36.15], [5.23, 5.97, 36.14], [3.65, 0.25, 35.28], [-2.96, 5.97, 34.05], [-0.46, 1.66, 33.94], [4.49, 7.42, 33.94], [1.99, 0.25, 33.94], [0.35, 0.25, 32.78], [3.66, 0.25, 31.66], [-3.78, 7.4, 31.66], [1.18, 1.68, 31.66], [-1.3, 5.97, 31.66], [-2.96, 5.98, 30.54], [0.34, 0.25, 29.39], [-2.13, 4.55, 29.37], [-2.15, 7.44, 29.34], [5.3, 5.98, 29.34], [3.65, 0.31, 28.12], [-3.0, 6.02, 27.15], [-0.41, 1.72, 26.98], [4.39, 7.33, 26.93], [1.97, 0.29, 26.99], [0.32, 0.22, 26.1], [5.31, 3.11, 36.29], [2.87, 7.34, 36.15], [7.83, 1.75, 36.15], [5.23, 0.25, 36.14], [-1.31, 3.11, 35.28], [6.96, 0.25, 34.05], [4.49, 4.52, 33.94], [4.49, 1.69, 33.94], [6.94, 3.11, 33.94], [5.31, 3.11, 32.78], [-1.3, 3.11, 31.66], [6.14, 1.68, 31.66], [6.14, 4.54, 31.66], [8.61, 0.25, 31.66], [6.97, 0.24, 30.52], [5.32, 3.1, 29.38], [2.83, 7.39, 29.31], [7.82, 1.64, 29.33], [5.32, 0.26, 29.33], [-1.27, 3.12, 28.15], [6.96, 0.19, 26.96], [4.47, 4.52, 27.03], [4.51, 1.71, 27.04], [7.0, 3.1, 27.09], [5.37, 3.16, 26.07]], "largest_force_eV_per_A": 0.068}, "notes_on_the_results": {"warnings": ["The slab of AlAsO₄ carries a field, by which its levels are put 0.17 eV lower at the interface than in its middle. The values are less sure for that.", "AlAsO₄'s bare levels, and so the dipole, are those of its partly filled plane, and may be far from a real surface's. So may the line-up, where the crystals hardly bond.", "The joined cell has rearranged, moving an atom of Al in AlAsO₄ by 2.1 Å, and another search could end elsewhere.", "The crystals have begun to react or mix, and the values include that. These atoms have lost at least half of their shortest bonds to their own crystal, and are bonded to the other: 1 O of AlAsO₄ (from Al to Mo).", "Alone, the slab of AlAsO₄ has rearranged, moving an atom of O by 1.9 Å. Its bare levels are that slab's, and the work is measured against it."]}, "run_times": ["structure search with the learned potential PET-MAD and D3 (195 atoms): 1,388 s on 16 vCPUs (AMD EPYC).", "r²SCAN+rVV10 potentials and edges of a bulk crystal in our DFT code (18 atoms): 13 s on 16 vCPUs (Intel Xeon).", "HSE06 band edges of a bulk crystal in our DFT code (18 atoms): 14 s on 16 vCPUs (AMD EPYC).", "r²SCAN+rVV10 relaxation of a slab in our DFT code, 5 runs (75 to 195 atoms): 55 to 1,076 s each on 16 vCPUs (Intel Xeon).", "r²SCAN+rVV10 single point of a slab in our DFT code, 5 runs (75 to 195 atoms): 60 to 672 s each on 16 vCPUs (Intel Xeon)."]}